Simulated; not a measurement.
{"series": "Paramagnetic pairs with Si on a site of La in hexagonal La₂O₃, at the charge +2", "what_changes": "its partner (a small v is a vacancy)", "about": "These values are gathered from the members' own records, and the series may have further members that aren't given here. A pair of members is compared in the methods that have both. The methods disagree on it if two put it in opposite orders, each by more than any stated margin, and it's otherwise too close to tell if one is within that margin. Signs are counted likewise. A percentage is null where the mean size is within the margin. Agreement between methods doesn't show that they're right.", "quantities": [{"quantity": "the principal hyperfine coupling of ¹³⁹La, for the shell and along the axis where it's largest in HSE06, in MHz", "methods_and_checks": ["These are calculated by DFT in VASP, in HSE06, a dielectric-dependent PBE0, r²SCAN and PBEsol, all at HSE06's static structure, with no spin–orbit coupling. Even in the hybrids, a small isotropic part can be off by tens of per cent or more for that reason, as each record's tests on radicals show. Each cell has one k-point. For the same spin density a coupling goes as 1/S. Against measured couplings, HSE06's median error in size was 7% for nuclei other than transition-metal guests' own, which passed our check, and 39% for those, which missed it: d³ and d⁵ ions were too small, and the d⁷ and d⁸ ions of Co, Ni and Cu too large."], "members": [{"member": "O_i, S = 1/2", "HSE06": 45.4, "DD-PBE0": 45.6, "r²SCAN": 51.7, "PBEsol": 43.6}, {"member": "v_O, S = 1/2", "note": "on site 1 of O's 2 kinds (6 La at a mean 2.73 Å in the crystal)", "HSE06": 323.0, "DD-PBE0": 322.0, "r²SCAN": 345.0}]}, {"quantity": "the principal hyperfine coupling of ¹⁷O, for the shell and along the axis where it's largest in HSE06, in MHz", "methods_and_checks": ["These are calculated by DFT in VASP, in HSE06, a dielectric-dependent PBE0, r²SCAN and PBEsol, all at HSE06's static structure, with no spin–orbit coupling. Even in the hybrids, a small isotropic part can be off by tens of per cent or more for that reason, as each record's tests on radicals show. Each cell has one k-point. For the same spin density a coupling goes as 1/S. Against measured couplings, HSE06's median error in size was 7% for nuclei other than transition-metal guests' own, which passed our check, and 39% for those, which missed it: d³ and d⁵ ions were too small, and the d⁷ and d⁸ ions of Co, Ni and Cu too large."], "members": [{"member": "O_i, S = 1/2", "HSE06": -243.0, "DD-PBE0": -238.0, "r²SCAN": -257.0, "PBEsol": -184.0}, {"member": "v_O, S = 1/2", "note": "on site 1 of O's 2 kinds (6 La at a mean 2.73 Å in the crystal)", "HSE06": -9.24, "DD-PBE0": -9.28, "r²SCAN": -9.96, "PBEsol": -9.05}], "agreement": {"margin": 1.0, "all methods": {"on_each_member's_sign": {"agree": 2, "disagree": 0}, "on_each_pair's_order": {"agree": 1, "disagree": 0}}, "DD-PBE0 against HSE06": {"on_each_member's_sign": {"agree": 2, "disagree": 0}, "on_each_pair's_order": {"agree": 1, "disagree": 0}, "mean_difference": 2.48, "mean_absolute_difference_as_percent_of_the_mean_size": 2.0, "mean_absolute_difference_in_changes_between_members_as_percent_of_their_mean_size": 2.2}, "r²SCAN against HSE06": {"on_each_member's_sign": {"agree": 2, "disagree": 0}, "on_each_pair's_order": {"agree": 1, "disagree": 0}, "mean_difference": -7.36, "mean_absolute_difference_as_percent_of_the_mean_size": 5.8, "mean_absolute_difference_in_changes_between_members_as_percent_of_their_mean_size": 5.7}, "PBEsol against HSE06": {"on_each_member's_sign": {"agree": 2, "disagree": 0}, "on_each_pair's_order": {"agree": 1, "disagree": 0}, "mean_difference": 29.6, "mean_absolute_difference_as_percent_of_the_mean_size": 23.5, "mean_absolute_difference_in_changes_between_members_as_percent_of_their_mean_size": 25.2}}}]}